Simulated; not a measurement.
{"formula": "SmMo2O7F", "space_group": "P2/c", "property": "effective masses", "method": {"name": "r²SCAN without spin–orbit coupling or phonons, as the bare bands' conductivity masses, averaged over each edge's carriers at 300 K", "program": "Our DFT code and BoltzTraP2 26.3.1"}, "notes": ["A carrier's mass is the harmonic mean over directions.", "The distance to the next band is the least at one k-point, among the states within 0.1 eV of the edge.", "Real 4f levels, which are left out, can lie within the gap, and then take the place of a band edge.", "Values are capped at 50 mₑ. A heavier mass is only rough, and the interpolation's noise can make it far too light.", "Coordinates of k are in the reciprocal axes of the conventional cell.", "The remaining notes are on the crystal's structure and ground state.", "Sm is calculated as trivalent, with its 4f electrons held in the core, so their moment and levels are left out. Its PAW file is pslibrary's, regenerated with an added f projector that was set by agreement with VASP.", "Sm's empty 4f level may really lie below the conduction band, and narrow the gap.", "The gap in r²SCAN is usually too narrow, unless a real 4f level lies inside it."], "caution": "Some of these results are doubtful; see the notes after them.", "structure": {"cell": {"a": 4.415, "b": 6.697, "c": 11.402, "beta": 90.63}, "sites": [["Sm", "2e", 0, 0.1961, 0.25], ["Mo", "4g", 0.104, 0.3367, 0.5952], ["O", "2e", 0, 0.5595, 0.25], ["O", "4g", 0.0011, 0.3532, 0.4361], ["O", "4g", 0.0191, 0.0889, 0.6266], ["O", "4g", 0.4885, 0.3477, 0.5985], ["F", "2f", 0.5, 0.1986, 0.25]], "relaxed_in": "r²SCAN", "starting_structure": "a guess, made by putting other elements into another crystal's structure, and relaxing or resizing it with learned potentials"}, "values": {"electron_mass_mₑ": 3.7, "electron_masses_by_direction_mₑ": {"along c": 1.8, "along b": 4.1, "along a": "over 50"}, "electron_density_of_states_mass_mₑ": 7.1, "effective_density_of_conduction_states_at_300_K_per_cm3": 4.8e+20, "conduction_bottom_at": "zone-boundary point k = (0.5, 0.5, 0)", "distance_to_the_next_conduction_band_eV": 0.08, "hole_mass_mₑ": 3.3, "hole_masses_by_direction_mₑ": {"at 2° from a": 1.4, "at 2° from the normal to the ab plane": 6.5, "along b": 19}, "hole_density_of_states_mass_mₑ": 6.8, "effective_density_of_valence_states_at_300_K_per_cm3": 4.5e+20, "valence_top_at": "zone-boundary point k = (0.5, 0.5, 0)", "distance_to_the_next_valence_band_eV": 0.0}, "ground_state": {"method": "r²SCAN", "program": "our DFT code", "energy_above_hull_meV_per_atom": 13, "magnetic_order_without_4f_moments": "none"}, "notes_on_the_results": {"notes": ["Electrons, whose edge lies at the zone-boundary point k = (0.5, 0.5, 0): 1.78 mₑ along c, 4.10 along b and 290 along a, with a harmonic mean of 3.71. Their density-of-states mass, with all bands and valleys, is 7.13 mₑ. At the edge's own wavevector, the next band lies 0.28 eV higher. Among the states within 0.1 eV of the edge, that vertical distance falls to about 0.08 eV."], "on_the_method": {"known_error": "We have no test on bands as narrow as its electrons' and holes', whose masses depend strongly on the functional, and whose real carriers often hop as small polarons."}}, "run_times": {"this_property": ["Our DFT code, r²SCAN single point with band energies, 6 runs (22 atoms, 30 k-points): from 11 s (bands at 48 k-points) to 37 s (bands at 320 k-points) on 16 vCPUs (Intel Xeon), summing to 2.3 min.", "Our DFT code, r²SCAN single point with band energies (22 atoms, 30 k-points, bands at 1 k-point): 18 s on 4 vCPUs (Intel Xeon).", "BoltzTraP2, band interpolation and Boltzmann transport (22 atoms, 12 bands, 622 irreducible k-points): 33 s on 4 vCPUs (AMD EPYC).", "Together these used 41 vCPU-minutes."]}}